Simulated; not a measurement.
{"formula": "LiCm2RuO6", "space_group": "P2_1/c", "property": "effective masses", "method": {"name": "r²SCAN without spin–orbit coupling or phonons, as the bare bands' conductivity masses, averaged over each edge's carriers at 300 K", "program": "The DFT code and BoltzTraP2 26.3.1"}, "notes": ["A carrier's mass is the harmonic mean over directions.", "The distance to the next band is the least at one k-point, among the states within 0.1 eV of the edge.", "A density-of-states mass is that of one band with both spins which would hold as many carriers.", "The moments are held in their order, which a real crystal may have lost at 300 K. Another order, even of nearly the same energy, can halve or double a heavy mass.", "In reality an actinide's 5f bands are much changed by spin–orbit coupling and by correlation, which are left out, so the figures for any edge that is made of them are only a rough guide.", "Coordinates of k are in the reciprocal axes of the conventional cell.", "The remaining notes are on the crystal's structure and ground state.", "Nearly all the compounds of Cm from which the hull is built are copies of like elements' compounds, so a missing competing phase is likelier than usual.", "With spin–orbit coupling a gap in r²SCAN is usually too narrow, so it needn't be nearer the real one than the gap without.", "The magnetic orders were compared without spin–orbit coupling, which is strong on Ru, and can change which is lowest.", "r²SCAN can choose the wrong magnetic order, or give one to a crystal that really has none."], "caution": "Some of these results are doubtful; see the notes after them.", "structure": {"cell": {"a": 5.362, "b": 5.766, "c": 9.281, "beta": 124.59}, "sites": [["Li", "2a", 0, 0, 0], ["Cm", "4e", 0.2306, 0.0748, 0.7485], ["Ru", "2d", 0.5, 0, 0.5], ["O", "4e", 0.1519, 0.1827, 0.4514], ["O", "4e", 0.2678, 0.7105, 0.4446], ["O", "4e", 0.3574, 0.0324, 0.2549]], "relaxed_in": "r²SCAN", "starting_structure": "a guess, made by putting other elements into another crystal's structure, with its cell estimated from like compounds, by learned potentials and a fit to DFT's volumes"}, "values": {"electron_mass_mₑ": 1.9, "electron_masses_by_direction_mₑ": {"along b": 1.5, "at 4° from the normal to the ab plane": 2.0, "at 4° from a": 2.6}, "electron_density_of_states_mass_mₑ": 2.0, "effective_density_of_conduction_states_at_300_K_per_cm3": 7.1e+19, "conduction_bottom_at": "zone-boundary point k = (0.5, 0.5, −0.5)", "distance_to_the_next_conduction_band_of_its_spin_eV": 0.0, "distance_to_the_conduction_bottom_of_the_other_spin_eV": 2.38, "hole_mass_mₑ": 3.4, "hole_masses_by_direction_mₑ": {"along b": 2.9, "at 5° from a": 3.6, "at 5° from the normal to the ab plane": 4.1}, "hole_density_of_states_mass_mₑ": 3.5, "effective_density_of_valence_states_at_300_K_per_cm3": 1.6e+20, "valence_top_at": "zone-boundary point k = (0.5, 0.5, −0.5)", "distance_to_the_next_valence_band_of_its_spin_eV": 0.0, "distance_to_the_valence_top_of_the_other_spin_eV": 0.07}, "ground_state": {"method": "r²SCAN", "program": "dft", "energy_above_hull_meV_per_atom": 0, "magnetic_order": "ferrimagnetic"}, "notes_on_the_results": {"notes": ["Two bands of one spin meet at the conduction bottom, to within 5 meV.", "Two bands of one spin meet at the valence top, to within 5 meV.", "The gap of these bands, 1.06 eV, is well under HSE06's, 2.31, so their edges may be other states than the real ones, or have other shapes.", "The remaining notes are on the crystal's structure and ground state.", "Without a U, the gap in r²SCAN of a compound with moments on an open d shell can be several times too narrow."], "on_the_method": {"known_error": "We have no test on magnets or on bands as narrow as its holes', whose masses depend strongly on the functional, and whose real carriers often hop as small polarons."}}, "run_times": {"this_property": ["r²SCAN single point with band energies, 5 runs (20 atoms, 168 k-points, spin-polarised): from 47 s (bands at 277 k-points) to 2.6 min (bands at 264 k-points) on 16 vCPUs, summing to 9.6 min.", "BoltzTraP2, band interpolation and Boltzmann transport (20 atoms, 17 bands, 591 irreducible k-points): 10 s on 4 vCPUs (Intel Xeon).", "Together these used 2.6 vCPU-hours."]}}